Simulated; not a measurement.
{"formula": "Cu3Co3Te8", "space_group": "R-3m", "property": "magnetic ground state among collinear orders", "method": {"name": "r²SCAN", "program": "dft", "known_error": "On metals of V to Ni other than oxides and halides in our tests, it told rightly whether a magnet has a net moment or is an antiferromagnet in 82 of 96, made strong magnets' net moments 14% too large on average, and gave moments to 13 of 22 that have no magnetic order. Its competing phases and elements may have used any of our builds. Put on one zero, their energies agreed within 0.13 meV per atom in nine of ten, but about one magnetic run in fifty ended in another state."}, "notes": ["The values leave out spin–orbit coupling."], "values": {"magnetic_order": "none", "kind_of_order_is_decided_in_this_method": true, "net_moment_μB_per_formula_unit": 0.0}, "structure": {"cell": {"a": 7.581, "c": 18.922}, "sites": [["Cu", "3a", 0, 0, 0], ["Cu", "6c", 0, 0, 0.374], ["Co", "9d", 0.5, 0, 0.5], ["Te", "6c", 0, 0, 0.2379], ["Te", "18h", 0.1538, 0.8462, 0.091]], "relaxed_in": "r²SCAN", "starting_structure": "a guess, made by putting other elements into a known structure and scaling its cell"}, "ground_state": {"method": "r²SCAN", "program": "dft", "energy_above_hull_meV_per_atom": 28}, "notes_on_the_results": {"notes": ["No lower state came from starting with parallel or opposed spins."]}}